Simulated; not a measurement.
{"series": "NH₂ replaced by X (9.0 per nm², or 3/4 for each (1×1) cell of the unreconstructed face), on AlN(0001), with NH₂ on three in four of the top Al atoms and NH₃ on the rest", "what_changes": "the halogen X", "about": "These values are gathered from the members' own records, and the series may have further members that aren't given here. A pair of members is compared in the methods that have both. The methods disagree on it if two put it in opposite orders, each by more than any stated margin, and it's otherwise too close to tell if one is within that margin. Signs are counted likewise. A percentage is null where the mean size is within the margin. Agreement between methods doesn't show that they're right.", "quantities": [{"quantity": "the mean energy of NH₂(surface) + HX(g) → X(surface) + NH₃(g), in eV", "methods_and_checks": ["r²SCAN+rVV10, on the lowest structures that a search on learned potentials and DFT's relaxations found. A mean or a change counts from the starting surface. RPBE, rev-vdW-DF2 and HSE06 are single points on the r²SCAN+rVV10 structures and lattice, and of those only rev-vdW-DF2 has dispersion. The cell keeps the untreated lattice, so a modified layer can be strained. Energies have no zero-point, thermal or spin–orbit terms, and none is a barrier. These values haven't been checked against measurements."], "members": [{"member": "F", "note": "The added atoms lie on the surface, and break none of its back bonds.", "r²SCAN+rVV10": -1.39, "RPBE": -1.58, "rev-vdW-DF2": -1.33, "HSE06": -1.43}, {"member": "Cl", "note": "The added atoms lie on the surface, and break none of its back bonds.", "r²SCAN+rVV10": -0.72, "RPBE": -0.65, "rev-vdW-DF2": -0.68, "HSE06": -0.71}, {"member": "Br", "note": "Back bonds broken in the cell, besides those of the atoms that were exchanged: 3. Added atoms that lie beneath a neighbour: 0. Atoms other than H, N, O, S and halogens that lie over 1.2 Å from the starting places that they best match: 1 Al (up to 4.6 Å; 1 lifted by over 1.5 Å, and at most 3.9). New bonds to the starting surface's terminal groups aren't counted, though those can take part. The starting surface had 2 NH₃ more.", "r²SCAN+rVV10": -0.41, "RPBE": -0.49, "rev-vdW-DF2": -0.4, "HSE06": -0.43}], "agreement": {"margin": 0.03, "all methods": {"on_each_member's_sign": {"agree": 3, "disagree": 0}, "on_each_pair's_order": {"agree": 3, "disagree": 0}}, "RPBE against r²SCAN+rVV10": {"on_each_member's_sign": {"agree": 3, "disagree": 0}, "on_each_pair's_order": {"agree": 3, "disagree": 0}, "mean_difference": -0.0667, "mean_absolute_difference_as_percent_of_the_mean_size": 13.5, "mean_absolute_difference_in_changes_between_members_as_percent_of_their_mean_size": 26.5}, "rev-vdW-DF2 against r²SCAN+rVV10": {"on_each_member's_sign": {"agree": 3, "disagree": 0}, "on_each_pair's_order": {"agree": 3, "disagree": 0}, "mean_difference": 0.0367, "mean_absolute_difference_as_percent_of_the_mean_size": 4.4, "mean_absolute_difference_in_changes_between_members_as_percent_of_their_mean_size": 5.1}, "HSE06 against r²SCAN+rVV10": {"on_each_member's_sign": {"agree": 3, "disagree": 0}, "on_each_pair's_order": {"agree": 3, "disagree": 0}, "mean_difference": -0.0167, "mean_absolute_difference_as_percent_of_the_mean_size": 2.8, "mean_absolute_difference_in_changes_between_members_as_percent_of_their_mean_size": 5.1}}}, {"quantity": "the rise of the vacuum level over the slab's inside, in eV", "methods_and_checks": [{"for": ["F", "Cl"], "about": "r²SCAN+rVV10, on the lowest structures that a search on learned potentials and DFT's relaxations found. A mean or a change counts from the starting surface. RPBE, rev-vdW-DF2 and HSE06 are single points on the r²SCAN+rVV10 structures and lattice, and of those only rev-vdW-DF2 has dispersion. The cell keeps the untreated lattice, so a modified layer can be strained. Energies have no zero-point, thermal or spin–orbit terms, and none is a barrier. These values haven't been checked against measurements."}, {"for": ["Br"], "about": "r²SCAN+rVV10, on the lowest structures that a search on learned potentials and DFT's relaxations found. A mean or a change counts from the starting surface. RPBE, rev-vdW-DF2 and HSE06 are single points on the r²SCAN+rVV10 structures and lattice, and of those only rev-vdW-DF2 has dispersion. The cell keeps the untreated lattice, so a modified layer can be strained. Energies have no zero-point, thermal or spin–orbit terms, and none is a barrier. These values haven't been checked against measurements. A rebuilt layer's shift of levels depends on the structure that its search ended in, which all the methods share. In 76 such layers a second search moved it by a mean 22% (0.24 eV) in r²SCAN+rVV10, and by up to 2 eV, with a change of sign. It moved 78 plain overlayers' shifts by a mean 4%, and seven of those by 0.05 to 0.5 eV."}], "members": [{"member": "F", "r²SCAN+rVV10": 1.78, "RPBE": 1.73, "rev-vdW-DF2": 1.72, "HSE06": 1.89}, {"member": "Cl", "r²SCAN+rVV10": 2.22, "RPBE": 2.12, "rev-vdW-DF2": 2.11, "HSE06": 2.27}, {"member": "Br", "r²SCAN+rVV10": 3.19, "RPBE": 3.06, "rev-vdW-DF2": 3.02, "HSE06": 3.23}], "agreement": {"margin": 0.03, "all methods": {"on_each_member's_sign": {"agree": 3, "disagree": 0}, "on_each_pair's_order": {"agree": 3, "disagree": 0}}, "RPBE against r²SCAN+rVV10": {"on_each_member's_sign": {"agree": 3, "disagree": 0}, "on_each_pair's_order": {"agree": 3, "disagree": 0}, "mean_difference": -0.0933, "mean_absolute_difference_as_percent_of_the_mean_size": 3.9, "mean_absolute_difference_in_changes_between_members_as_percent_of_their_mean_size": 5.7}, "rev-vdW-DF2 against r²SCAN+rVV10": {"on_each_member's_sign": {"agree": 3, "disagree": 0}, "on_each_pair's_order": {"agree": 3, "disagree": 0}, "mean_difference": -0.113, "mean_absolute_difference_as_percent_of_the_mean_size": 4.7, "mean_absolute_difference_in_changes_between_members_as_percent_of_their_mean_size": 7.8}, "HSE06 against r²SCAN+rVV10": {"on_each_member's_sign": {"agree": 3, "disagree": 0}, "on_each_pair's_order": {"agree": 3, "disagree": 0}, "mean_difference": 0.0667, "mean_absolute_difference_as_percent_of_the_mean_size": 2.8, "mean_absolute_difference_in_changes_between_members_as_percent_of_their_mean_size": 5.0}}}, {"quantity": "the energy to take off AlX₃(g), in eV", "methods_and_checks": ["r²SCAN+rVV10. Each value is one local removal from the lowest structure that a search found, with ligands from within 5 Å. What stays behind was only relaxed, so a value is an upper bound, and can jump by several eV between members with the atom that was within reach and how well its hole heals. All the methods share those structures, so their agreement doesn't make such a jump a trend in etching. None has been checked against a measurement. RPBE, rev-vdW-DF2 and HSE06 are single points on the r²SCAN+rVV10 structures and lattice, and of those only rev-vdW-DF2 has dispersion. The cell keeps the untreated lattice, so a modified layer can be strained. Energies have no zero-point, thermal or spin–orbit terms, and none is a barrier."], "members": [{"member": "F", "note": "Bonds cut: 3 Al–N and 2 Al–F. It had 1 of its 3 ligands, and took 2 from other atoms.", "r²SCAN+rVV10": 7.89, "RPBE": 6.15, "rev-vdW-DF2": 7.27, "HSE06": 7.01}, {"member": "Cl", "note": "Bonds cut: 3 Al–N and 2 Al–Cl. It had 1 of its 3 ligands, and took 2 from other atoms.", "r²SCAN+rVV10": 4.75, "RPBE": 1.76, "rev-vdW-DF2": 4.32, "HSE06": 3.55}, {"member": "Br", "note": "Bonds cut: 1 Al–N. It had 3 of its 3 ligands already. With the rest in its lowest known form it would be 0.99 eV in r²SCAN+rVV10.", "r²SCAN+rVV10": 1.36, "RPBE": -0.03, "rev-vdW-DF2": 1.15, "HSE06": 0.65}], "agreement": {"margin": 0.03, "all methods": {"on_each_member's_sign": {"agree": 2, "disagree": 0, "too_close_to_tell": 1}, "on_each_pair's_order": {"agree": 3, "disagree": 0}}, "RPBE against r²SCAN+rVV10": {"on_each_member's_sign": {"agree": 2, "disagree": 0, "too_close_to_tell": 1}, "on_each_pair's_order": {"agree": 3, "disagree": 0}, "mean_difference": -2.04, "mean_absolute_difference_as_percent_of_the_mean_size": 43.7, "mean_absolute_difference_in_changes_between_members_as_percent_of_their_mean_size": 24.5}, "rev-vdW-DF2 against r²SCAN+rVV10": {"on_each_member's_sign": {"agree": 3, "disagree": 0}, "on_each_pair's_order": {"agree": 3, "disagree": 0}, "mean_difference": -0.42, "mean_absolute_difference_as_percent_of_the_mean_size": 9.0, "mean_absolute_difference_in_changes_between_members_as_percent_of_their_mean_size": 6.3}, "HSE06 against r²SCAN+rVV10": {"on_each_member's_sign": {"agree": 3, "disagree": 0}, "on_each_pair's_order": {"agree": 3, "disagree": 0}, "mean_difference": -0.93, "mean_absolute_difference_as_percent_of_the_mean_size": 19.9, "mean_absolute_difference_in_changes_between_members_as_percent_of_their_mean_size": 7.5}}}]}